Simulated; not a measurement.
{"series": "Thermal ALD from Ru(Me-amd)2(CO)2 and O2 and then H2", "what_changes": "the film or its face", "about": "These values are gathered from the members' own records, and the series may have further members that aren't given here. A pair of members is compared in the methods that have both. The methods disagree on it if two put it in opposite orders, each by more than any stated margin, and it's otherwise too close to tell if one is within that margin. Signs are counted likewise. A percentage is null where the mean size is within the margin. Agreement between methods doesn't show that they're right.", "quantities": [{"quantity": "the lowest temperature at which the film grows, limited or not, in K", "methods_and_checks": ["Our own mean-field simulations of thermal ALD on one face of the film, every 25 °C from 50 to 650 °C, with rate constants from plane-wave DFT: rev-vdW-DF2's structures and vibrations, and each functional's single points. Doses are 10 Pa of the precursor for 2 s and 100 Pa of each co-reactant for 10 s. optB88-vdW is close kin to rev-vdW-DF2, and RPBE has no dispersion, which can give a molecule a false barrier to landing. The model has only the film's own surface and buries free carbon only where a quantity says so, so it can miss the decomposition that ends a real window. It assumes that by-products never return, so that an uphill cycle can run, that a dose of Si or B limits itself, and that just one layer of a compound film can react in a cycle, and mixes freely. It also assumes that H and a co-reactant's own species don't crowd the precursor's, though in DFT's layers they do. Many windows rest on that, so a note gives rev-vdW-DF2's value with shared crowding where it differs. Each cycle has its own list of steps, whose choice can change a carbon-bearing precursor's growth hundreds of times, and decide whether there is any. A full layer can jam, since a step's products need their whole size in it, which can give a false lack of growth. Growth can be very sensitive to those sizes: making one residue 7% smaller cut one cycle's a hundredfold, and giving fragments that differ only in H their own sizes, in place of one, moved some onsets by over 200 K, in several functionals alike. Growth counts as the film's where it's near its composition, the precursor doesn't go on depositing with its residues, and no one foreign solid stays favoured, with over one atom a nm² of its foreign elements on the face, through all the doses (in unlimited growth, the precursor's) of the last cycle, or of most of the last ones where they swing. One usually is after some dose, so a real film may be impure. Growth doesn't count as self-limited where a longer dose of the precursor, or of a co-reactant with Al or Zn, was found to raise the deposit steeply, to several layers. All four functionals put every checked deposition from a halide, a carbonyl or RuO4 too far uphill, by about half of its enthalpy's mean size, so a lack of growth, or etching, may be false even where they agree. This model missed our pass mark against published processes (70% of each outcome right, and temperatures within 50 K, better than guessing their median and 75% in order). So did an earlier version, whose cases guided its changes. It ran at its own doses, on flat faces, and is fitted to no case, but wasn't built blind to any. Growth counted, self-limited or not, at any temperature that the paper tried, unless one foreign solid stayed favoured. The figures are rev-vdW-DF2's. Its new cases are too few for a pass. Of 6 processes that grew the metal, it grew it in 3, but all of those are just old cases with one more dose. In 6 that grew an oxide or a nitride, it grew no metal, but nothing else either. For 7 precursors, its temperatures of decomposition were a mean 219 K from the published ones (42% of the absolute temperature; +162 K with its sign), or 120 K (23%; +40 K) if their carbon can become graphite, against 85 K for guessing their median. Many of the published ones are only upper bounds, and one is disputed. On the old cases, which are no test of the changes, it grew the metal in 19 of the 24 that did (RPBE in 4, and rev-vdW-DF2 in 2 if every adsorbate crowds every other), and wrongly in 3 of the 11 that didn't. It was off by 78 K (16%; +58 K) in 18 lowest reported temperatures of growth, against 47 K for guessing, and by 267 K (50%; +255 K) in 8 of decomposition, or 126 K (24%; +37 K) with graphite, against 86 K. Temperatures outside 50 to 650 °C count as those ends, and without graphite 9 of the 15 precursors didn't decompose below 650 °C. Most of the processes that grew the metal burn the ligands of Ru, Rh or Ir, and none confirms the model's growth from a chloride, or of a silicide or an aluminide. The model also missed our pass mark on published processes for Co, Cu, Ni, Pt, W and four nitrides, with no silicide or aluminide among them. They were listed beforehand, but the model was then changed after runs on closely related cycles, and a few weren't calculated. In rev-vdW-DF2 it grew the metal in 13 of 15 that did (7 if every adsorbate crowds every other, and 4 in RPBE), though two of those were only a Cu precursor's own decomposition. The count stayed at 13 until more of nitrogen's steps were added, which made it 14, but that came after these results had been seen, so the gain is no test. It grew the metal in just 2 of 12 more that had been set aside as poorer tests. It grew a conducting nitride in 2 of 10 that did, and only from 450 °C. Of 28 that gave an oxide, another nitride or nothing, it wrongly grew the conductor in 11 (4 with that crowding), and nothing in 14. With O₂ or O₃ as the only co-reactant, all 12 processes of Co, Cu, Ni and W really gave oxides, but it gave the metal in 7. It was off by a mean 122 K (23% of the absolute temperature; +89 K with its sign) in 11 lowest reported temperatures of growth, most of all on the nitrides, against 79 K for guessing their median. In 11 temperatures of decomposition, many only bounds and none on Cu or Ni, it was off by 264 K (51%; +264 K), or 135 K (26%; +84 K) with graphite, against 66 K. Those figures count as 650 °C the 2 that didn't grow below that, and the 7 that didn't decompose (1 with graphite)."], "members": [{"member": "Ru(0001)", "note": "None up to 923 K in RPBE. With shared crowding, 573 K. The cycles already deposit from 423 K in optB88-vdW (solid C), and only the favouring of that solid keeps this from counting. How much of it would form wasn't calculated. At 300 °C rev-vdW-DF2 favours solid C after Ru(Me-amd)2(CO)2, by 1.02 eV an atom; and RuO2 after O2, by 0.68 eV an atom. The model keeps such atoms on top, for another dose to remove, so a real film may be less pure, or that solid. As the precursor lands, a ligand already lets go of much of its hold on the metal, so its binding includes that, and its first barriers aren't those of the whole molecule. Whether a search finds such a form is partly chance, and can make similar precursors' binding differ by over 2 eV. The precursor's carbon has no sink in the model's main runs, so any that stays shuts the face, and limits the growth by assumption. A lack of deposition by the precursor alone, or a window's upper end, is therefore no sign that it's stable. In the other limit, if its carbon can also become graphite with no barrier, which may be too easy, the precursor alone first goes on depositing at 175 °C in rev-vdW-DF2. Only bare C atoms and chains become graphite, so any other fragments can jam the face, and delay that by over 100 K. RuO2 leaves as fast as its vapour pressure in the model allows at 500 °C in RPBE. That rate is an upper bound, and the pressure can be several powers of ten off, so any etching, onset or end of growth there is unsure. At 225 °C in r²SCAN+rVV10 the cycles don't settle, but swing, and their mean is given. Such swings need the model's uniform layer, and may not be real. Up to 400 °C the film is etched as RuO4 in only some functionals (350 to 400 °C in RPBE), so that may be their error.", "rev-vdW-DF2": 448.0, "r²SCAN+rVV10": 498.0, "optB88-vdW": 448.0}, {"member": "Ru(10-11)", "note": "None up to 923 K in RPBE. With shared crowding, 523 K. The cycles already deposit from 373 K in rev-vdW-DF2 (solid C) and 398 K in r²SCAN+rVV10 (solid C), and only the favouring of that solid keeps this from counting. How much of it would form wasn't calculated. At 275 °C rev-vdW-DF2 favours solid C after Ru(Me-amd)2(CO)2, by 0.75 eV an atom; and RuO2 after O2, by 0.70 eV an atom. The model keeps such atoms on top, for another dose to remove, so a real film may be less pure, or that solid. As the precursor lands, a ligand already lets go of much of its hold on the metal, so its binding includes that, and its first barriers aren't those of the whole molecule. Whether a search finds such a form is partly chance, and can make similar precursors' binding differ by over 2 eV. The precursor's carbon has no sink in the model's main runs, so any that stays shuts the face, and limits the growth by assumption. A lack of deposition by the precursor alone, or a window's upper end, is therefore no sign that it's stable. In the other limit, if its carbon can also become graphite with no barrier, which may be too easy, the precursor alone first goes on depositing at 125 °C in rev-vdW-DF2. Only bare C atoms and chains become graphite, so any other fragments can jam the face, and delay that by over 100 K. RuO3 leaves as fast as its vapour pressure in the model allows at 625 to 650 °C in r²SCAN+rVV10. That rate is an upper bound, and the pressure can be several powers of ten off, so any etching, onset or end of growth there is unsure. Up to 400 °C the film is etched as RuO4 in only some functionals (350 to 400 °C in RPBE), so that may be their error. Near or below the simulated amounts of O*, DFT's layers rebuild the face or react, so their saturation is unsure, and a real face may go on reacting.", "rev-vdW-DF2": 423.0, "r²SCAN+rVV10": 423.0, "optB88-vdW": 373.0}, {"member": "Ru(10-15)", "note": "Perhaps lower in optB88-vdW. With shared crowding, none. At 250 °C rev-vdW-DF2 favours solid C after Ru(Me-amd)2(CO)2, by 0.62 eV an atom; and RuO2 after O2, by 0.72 eV an atom. The model keeps such atoms on top, for another dose to remove, so a real film may be less pure, or that solid. In the model all sites are alike, and each fragment and top has the best place that was found, so on this face every site can act as the step's edge, and the terraces have no paths of their own. As the precursor lands, a ligand already lets go of much of its hold on the metal, so its binding includes that, and its first barriers aren't those of the whole molecule. Whether a search finds such a form is partly chance, and can make similar precursors' binding differ by over 2 eV. The precursor's carbon has no sink in the model's main runs, so any that stays shuts the face, and limits the growth by assumption. A lack of deposition by the precursor alone, or a window's upper end, is therefore no sign that it's stable. In the other limit, if its carbon can also become graphite with no barrier, which may be too easy, the precursor alone first goes on depositing at 125 °C in rev-vdW-DF2. Only bare C atoms and chains become graphite, so any other fragments can jam the face, and delay that by over 100 K. RuO2 or RuO3 leaves as fast as its vapour pressure in the model allows at 550 to 650 °C in rev-vdW-DF2; 600 to 650 °C in r²SCAN+rVV10; 525 to 650 °C in optB88-vdW; 400 to 575 °C in RPBE. That rate is an upper bound, and the pressure can be several powers of ten off, so any etching, onset or end of growth there is unsure. Growth counts as self-limited at 125 and 250 to 500 °C in optB88-vdW, though it's unlimited at a lower temperature. Only thresholds tell the two apart, so it may still rise in step with the dose. Growth counts as self-limited at 200 to 275 °C in rev-vdW-DF2, but may not be saturated, since at up to 100 K less the deposit rises steeply with a longer dose. Up to 400 °C the film is etched as RuO4 in only some functionals (300 to 400 °C in RPBE), so that may be their error.", "rev-vdW-DF2": 348.0, "r²SCAN+rVV10": 423.0, "optB88-vdW": 323.0, "RPBE": 373.0}], "agreement": {"margin": 25.0, "all methods but RPBE": {"on_each_member's_sign": {"agree": 3, "disagree": 0}, "on_each_pair's_order": {"agree": 1, "disagree": 0, "too_close_to_tell": 2}}, "all methods": {"on_each_member's_sign": {"agree": 3, "disagree": 0}, "on_each_pair's_order": {"agree": 1, "disagree": 0, "too_close_to_tell": 2}}, "r²SCAN+rVV10 against rev-vdW-DF2": {"on_each_member's_sign": {"agree": 3, "disagree": 0}, "on_each_pair's_order": {"agree": 1, "disagree": 0, "too_close_to_tell": 2}, "mean_difference": 41.7, "mean_absolute_difference_as_percent_of_the_mean_size": 10.3, "mean_absolute_difference_in_changes_between_members_as_percent_of_their_mean_size": 75.0}, "optB88-vdW against rev-vdW-DF2": {"on_each_member's_sign": {"agree": 3, "disagree": 0}, "on_each_pair's_order": {"agree": 2, "disagree": 0, "too_close_to_tell": 1}, "mean_difference": -25.0, "mean_absolute_difference_as_percent_of_the_mean_size": 6.2, "mean_absolute_difference_in_changes_between_members_as_percent_of_their_mean_size": 50.0}}}, {"quantity": "the lowest temperature at which one dose of the precursor by itself leaves a C atom a nm² in broken ligands, in K", "methods_and_checks": ["Our own mean-field simulations of thermal ALD on one face of the film, every 25 °C from 50 to 650 °C, with rate constants from plane-wave DFT: rev-vdW-DF2's structures and vibrations, and each functional's single points. Doses are 10 Pa of the precursor for 2 s and 100 Pa of each co-reactant for 10 s. optB88-vdW is close kin to rev-vdW-DF2, and RPBE has no dispersion, which can give a molecule a false barrier to landing. The model has only the film's own surface and buries free carbon only where a quantity says so, so it can miss the decomposition that ends a real window. It assumes that by-products never return, so that an uphill cycle can run, that a dose of Si or B limits itself, and that just one layer of a compound film can react in a cycle, and mixes freely. It also assumes that H and a co-reactant's own species don't crowd the precursor's, though in DFT's layers they do. Many windows rest on that, so a note gives rev-vdW-DF2's value with shared crowding where it differs. Each cycle has its own list of steps, whose choice can change a carbon-bearing precursor's growth hundreds of times, and decide whether there is any. A full layer can jam, since a step's products need their whole size in it, which can give a false lack of growth. Growth can be very sensitive to those sizes: making one residue 7% smaller cut one cycle's a hundredfold, and giving fragments that differ only in H their own sizes, in place of one, moved some onsets by over 200 K, in several functionals alike. Growth counts as the film's where it's near its composition, the precursor doesn't go on depositing with its residues, and no one foreign solid stays favoured, with over one atom a nm² of its foreign elements on the face, through all the doses (in unlimited growth, the precursor's) of the last cycle, or of most of the last ones where they swing. One usually is after some dose, so a real film may be impure. Growth doesn't count as self-limited where a longer dose of the precursor, or of a co-reactant with Al or Zn, was found to raise the deposit steeply, to several layers. All four functionals put every checked deposition from a halide, a carbonyl or RuO4 too far uphill, by about half of its enthalpy's mean size, so a lack of growth, or etching, may be false even where they agree. This model missed our pass mark against published processes (70% of each outcome right, and temperatures within 50 K, better than guessing their median and 75% in order). So did an earlier version, whose cases guided its changes. It ran at its own doses, on flat faces, and is fitted to no case, but wasn't built blind to any. Growth counted, self-limited or not, at any temperature that the paper tried, unless one foreign solid stayed favoured. The figures are rev-vdW-DF2's. Its new cases are too few for a pass. Of 6 processes that grew the metal, it grew it in 3, but all of those are just old cases with one more dose. In 6 that grew an oxide or a nitride, it grew no metal, but nothing else either. For 7 precursors, its temperatures of decomposition were a mean 219 K from the published ones (42% of the absolute temperature; +162 K with its sign), or 120 K (23%; +40 K) if their carbon can become graphite, against 85 K for guessing their median. Many of the published ones are only upper bounds, and one is disputed. On the old cases, which are no test of the changes, it grew the metal in 19 of the 24 that did (RPBE in 4, and rev-vdW-DF2 in 2 if every adsorbate crowds every other), and wrongly in 3 of the 11 that didn't. It was off by 78 K (16%; +58 K) in 18 lowest reported temperatures of growth, against 47 K for guessing, and by 267 K (50%; +255 K) in 8 of decomposition, or 126 K (24%; +37 K) with graphite, against 86 K. Temperatures outside 50 to 650 °C count as those ends, and without graphite 9 of the 15 precursors didn't decompose below 650 °C. Most of the processes that grew the metal burn the ligands of Ru, Rh or Ir, and none confirms the model's growth from a chloride, or of a silicide or an aluminide. The model also missed our pass mark on published processes for Co, Cu, Ni, Pt, W and four nitrides, with no silicide or aluminide among them. They were listed beforehand, but the model was then changed after runs on closely related cycles, and a few weren't calculated. In rev-vdW-DF2 it grew the metal in 13 of 15 that did (7 if every adsorbate crowds every other, and 4 in RPBE), though two of those were only a Cu precursor's own decomposition. The count stayed at 13 until more of nitrogen's steps were added, which made it 14, but that came after these results had been seen, so the gain is no test. It grew the metal in just 2 of 12 more that had been set aside as poorer tests. It grew a conducting nitride in 2 of 10 that did, and only from 450 °C. Of 28 that gave an oxide, another nitride or nothing, it wrongly grew the conductor in 11 (4 with that crowding), and nothing in 14. With O₂ or O₃ as the only co-reactant, all 12 processes of Co, Cu, Ni and W really gave oxides, but it gave the metal in 7. It was off by a mean 122 K (23% of the absolute temperature; +89 K with its sign) in 11 lowest reported temperatures of growth, most of all on the nitrides, against 79 K for guessing their median. In 11 temperatures of decomposition, many only bounds and none on Cu or Ni, it was off by 264 K (51%; +264 K), or 135 K (26%; +84 K) with graphite, against 66 K. Those figures count as 650 °C the 2 that didn't grow below that, and the 7 that didn't decompose (1 with graphite)."], "members": [{"member": "Ru(0001)", "note": "Perhaps lower in rev-vdW-DF2, r²SCAN+rVV10, optB88-vdW and RPBE. As the precursor lands, a ligand already lets go of much of its hold on the metal, so its binding includes that, and its first barriers aren't those of the whole molecule. Whether a search finds such a form is partly chance, and can make similar precursors' binding differ by over 2 eV. The precursor's carbon has no sink in the model's main runs, so any that stays shuts the face, and limits the growth by assumption. A lack of deposition by the precursor alone, or a window's upper end, is therefore no sign that it's stable. In the other limit, if its carbon can also become graphite with no barrier, which may be too easy, the precursor alone first goes on depositing at 175 °C in rev-vdW-DF2. Only bare C atoms and chains become graphite, so any other fragments can jam the face, and delay that by over 100 K.", "rev-vdW-DF2": 323.0, "r²SCAN+rVV10": 323.0, "optB88-vdW": 323.0, "RPBE": 323.0}, {"member": "Ru(10-11)", "note": "Perhaps lower in rev-vdW-DF2, r²SCAN+rVV10, optB88-vdW and RPBE. As the precursor lands, a ligand already lets go of much of its hold on the metal, so its binding includes that, and its first barriers aren't those of the whole molecule. Whether a search finds such a form is partly chance, and can make similar precursors' binding differ by over 2 eV. The precursor's carbon has no sink in the model's main runs, so any that stays shuts the face, and limits the growth by assumption. A lack of deposition by the precursor alone, or a window's upper end, is therefore no sign that it's stable. In the other limit, if its carbon can also become graphite with no barrier, which may be too easy, the precursor alone first goes on depositing at 125 °C in rev-vdW-DF2. Only bare C atoms and chains become graphite, so any other fragments can jam the face, and delay that by over 100 K. Near or below the simulated amounts of O*, DFT's layers rebuild the face or react, so their saturation is unsure, and a real face may go on reacting.", "rev-vdW-DF2": 323.0, "r²SCAN+rVV10": 323.0, "optB88-vdW": 323.0, "RPBE": 323.0}, {"member": "Ru(10-15)", "note": "Perhaps lower in rev-vdW-DF2, r²SCAN+rVV10, optB88-vdW and RPBE. In the model all sites are alike, and each fragment and top has the best place that was found, so on this face every site can act as the step's edge, and the terraces have no paths of their own. As the precursor lands, a ligand already lets go of much of its hold on the metal, so its binding includes that, and its first barriers aren't those of the whole molecule. Whether a search finds such a form is partly chance, and can make similar precursors' binding differ by over 2 eV. The precursor's carbon has no sink in the model's main runs, so any that stays shuts the face, and limits the growth by assumption. A lack of deposition by the precursor alone, or a window's upper end, is therefore no sign that it's stable. In the other limit, if its carbon can also become graphite with no barrier, which may be too easy, the precursor alone first goes on depositing at 125 °C in rev-vdW-DF2. Only bare C atoms and chains become graphite, so any other fragments can jam the face, and delay that by over 100 K.", "rev-vdW-DF2": 323.0, "r²SCAN+rVV10": 323.0, "optB88-vdW": 323.0, "RPBE": 323.0}], "agreement": {"margin": 25.0, "all methods but RPBE": {"on_each_member's_sign": {"agree": 3, "disagree": 0}, "on_each_pair's_order": {"agree": 0, "disagree": 0, "too_close_to_tell": 3}}, "all methods": {"on_each_member's_sign": {"agree": 3, "disagree": 0}, "on_each_pair's_order": {"agree": 0, "disagree": 0, "too_close_to_tell": 3}}, "r²SCAN+rVV10 against rev-vdW-DF2": {"on_each_member's_sign": {"agree": 3, "disagree": 0}, "on_each_pair's_order": {"agree": 0, "disagree": 0, "too_close_to_tell": 3}, "mean_difference": 0.0, "mean_absolute_difference_as_percent_of_the_mean_size": 0.0, "mean_absolute_difference_in_changes_between_members_as_percent_of_their_mean_size": null}, "optB88-vdW against rev-vdW-DF2": {"on_each_member's_sign": {"agree": 3, "disagree": 0}, "on_each_pair's_order": {"agree": 0, "disagree": 0, "too_close_to_tell": 3}, "mean_difference": 0.0, "mean_absolute_difference_as_percent_of_the_mean_size": 0.0, "mean_absolute_difference_in_changes_between_members_as_percent_of_their_mean_size": null}, "RPBE against rev-vdW-DF2": {"on_each_member's_sign": {"agree": 3, "disagree": 0}, "on_each_pair's_order": {"agree": 0, "disagree": 0, "too_close_to_tell": 3}, "mean_difference": 0.0, "mean_absolute_difference_as_percent_of_the_mean_size": 0.0, "mean_absolute_difference_in_changes_between_members_as_percent_of_their_mean_size": null}}}, {"quantity": "the lowest temperature at which the precursor by itself goes on depositing if its carbon can also become graphite with no barrier, in K", "methods_and_checks": ["Our own mean-field simulations of thermal ALD on one face of the film, every 25 °C from 50 to 650 °C, with rate constants from plane-wave DFT: rev-vdW-DF2's structures and vibrations, and each functional's single points. Doses are 10 Pa of the precursor for 2 s and 100 Pa of each co-reactant for 10 s. optB88-vdW is close kin to rev-vdW-DF2, and RPBE has no dispersion, which can give a molecule a false barrier to landing. The model has only the film's own surface and buries free carbon only where a quantity says so, so it can miss the decomposition that ends a real window. It assumes that by-products never return, so that an uphill cycle can run, that a dose of Si or B limits itself, and that just one layer of a compound film can react in a cycle, and mixes freely. It also assumes that H and a co-reactant's own species don't crowd the precursor's, though in DFT's layers they do. Many windows rest on that, so a note gives rev-vdW-DF2's value with shared crowding where it differs. Each cycle has its own list of steps, whose choice can change a carbon-bearing precursor's growth hundreds of times, and decide whether there is any. A full layer can jam, since a step's products need their whole size in it, which can give a false lack of growth. Growth can be very sensitive to those sizes: making one residue 7% smaller cut one cycle's a hundredfold, and giving fragments that differ only in H their own sizes, in place of one, moved some onsets by over 200 K, in several functionals alike. Growth counts as the film's where it's near its composition, the precursor doesn't go on depositing with its residues, and no one foreign solid stays favoured, with over one atom a nm² of its foreign elements on the face, through all the doses (in unlimited growth, the precursor's) of the last cycle, or of most of the last ones where they swing. One usually is after some dose, so a real film may be impure. Growth doesn't count as self-limited where a longer dose of the precursor, or of a co-reactant with Al or Zn, was found to raise the deposit steeply, to several layers. All four functionals put every checked deposition from a halide, a carbonyl or RuO4 too far uphill, by about half of its enthalpy's mean size, so a lack of growth, or etching, may be false even where they agree. This model missed our pass mark against published processes (70% of each outcome right, and temperatures within 50 K, better than guessing their median and 75% in order). So did an earlier version, whose cases guided its changes. It ran at its own doses, on flat faces, and is fitted to no case, but wasn't built blind to any. Growth counted, self-limited or not, at any temperature that the paper tried, unless one foreign solid stayed favoured. The figures are rev-vdW-DF2's. Its new cases are too few for a pass. Of 6 processes that grew the metal, it grew it in 3, but all of those are just old cases with one more dose. In 6 that grew an oxide or a nitride, it grew no metal, but nothing else either. For 7 precursors, its temperatures of decomposition were a mean 219 K from the published ones (42% of the absolute temperature; +162 K with its sign), or 120 K (23%; +40 K) if their carbon can become graphite, against 85 K for guessing their median. Many of the published ones are only upper bounds, and one is disputed. On the old cases, which are no test of the changes, it grew the metal in 19 of the 24 that did (RPBE in 4, and rev-vdW-DF2 in 2 if every adsorbate crowds every other), and wrongly in 3 of the 11 that didn't. It was off by 78 K (16%; +58 K) in 18 lowest reported temperatures of growth, against 47 K for guessing, and by 267 K (50%; +255 K) in 8 of decomposition, or 126 K (24%; +37 K) with graphite, against 86 K. Temperatures outside 50 to 650 °C count as those ends, and without graphite 9 of the 15 precursors didn't decompose below 650 °C. Most of the processes that grew the metal burn the ligands of Ru, Rh or Ir, and none confirms the model's growth from a chloride, or of a silicide or an aluminide. The model also missed our pass mark on published processes for Co, Cu, Ni, Pt, W and four nitrides, with no silicide or aluminide among them. They were listed beforehand, but the model was then changed after runs on closely related cycles, and a few weren't calculated. In rev-vdW-DF2 it grew the metal in 13 of 15 that did (7 if every adsorbate crowds every other, and 4 in RPBE), though two of those were only a Cu precursor's own decomposition. The count stayed at 13 until more of nitrogen's steps were added, which made it 14, but that came after these results had been seen, so the gain is no test. It grew the metal in just 2 of 12 more that had been set aside as poorer tests. It grew a conducting nitride in 2 of 10 that did, and only from 450 °C. Of 28 that gave an oxide, another nitride or nothing, it wrongly grew the conductor in 11 (4 with that crowding), and nothing in 14. With O₂ or O₃ as the only co-reactant, all 12 processes of Co, Cu, Ni and W really gave oxides, but it gave the metal in 7. It was off by a mean 122 K (23% of the absolute temperature; +89 K with its sign) in 11 lowest reported temperatures of growth, most of all on the nitrides, against 79 K for guessing their median. In 11 temperatures of decomposition, many only bounds and none on Cu or Ni, it was off by 264 K (51%; +264 K), or 135 K (26%; +84 K) with graphite, against 66 K. Those figures count as 650 °C the 2 that didn't grow below that, and the 7 that didn't decompose (1 with graphite)."], "members": [{"member": "Ru(0001)", "note": "No temperature can be given in RPBE. As the precursor lands, a ligand already lets go of much of its hold on the metal, so its binding includes that, and its first barriers aren't those of the whole molecule. Whether a search finds such a form is partly chance, and can make similar precursors' binding differ by over 2 eV. The precursor's carbon has no sink in the model's main runs, so any that stays shuts the face, and limits the growth by assumption. A lack of deposition by the precursor alone, or a window's upper end, is therefore no sign that it's stable. In the other limit, if its carbon can also become graphite with no barrier, which may be too easy, the precursor alone first goes on depositing at 175 °C in rev-vdW-DF2. Only bare C atoms and chains become graphite, so any other fragments can jam the face, and delay that by over 100 K.", "rev-vdW-DF2": 448.0, "r²SCAN+rVV10": 473.0, "optB88-vdW": 448.0}, {"member": "Ru(10-11)", "note": "No temperature can be given in RPBE. With shared crowding, 423 K. As the precursor lands, a ligand already lets go of much of its hold on the metal, so its binding includes that, and its first barriers aren't those of the whole molecule. Whether a search finds such a form is partly chance, and can make similar precursors' binding differ by over 2 eV. The precursor's carbon has no sink in the model's main runs, so any that stays shuts the face, and limits the growth by assumption. A lack of deposition by the precursor alone, or a window's upper end, is therefore no sign that it's stable. In the other limit, if its carbon can also become graphite with no barrier, which may be too easy, the precursor alone first goes on depositing at 125 °C in rev-vdW-DF2. Only bare C atoms and chains become graphite, so any other fragments can jam the face, and delay that by over 100 K. Near or below the simulated amounts of O*, DFT's layers rebuild the face or react, so their saturation is unsure, and a real face may go on reacting.", "rev-vdW-DF2": 398.0, "r²SCAN+rVV10": 448.0, "optB88-vdW": 398.0}, {"member": "Ru(10-15)", "note": "With shared crowding, 348 K. In the model all sites are alike, and each fragment and top has the best place that was found, so on this face every site can act as the step's edge, and the terraces have no paths of their own. As the precursor lands, a ligand already lets go of much of its hold on the metal, so its binding includes that, and its first barriers aren't those of the whole molecule. Whether a search finds such a form is partly chance, and can make similar precursors' binding differ by over 2 eV. The precursor's carbon has no sink in the model's main runs, so any that stays shuts the face, and limits the growth by assumption. A lack of deposition by the precursor alone, or a window's upper end, is therefore no sign that it's stable. In the other limit, if its carbon can also become graphite with no barrier, which may be too easy, the precursor alone first goes on depositing at 125 °C in rev-vdW-DF2. Only bare C atoms and chains become graphite, so any other fragments can jam the face, and delay that by over 100 K.", "rev-vdW-DF2": 398.0, "r²SCAN+rVV10": 423.0, "optB88-vdW": 448.0, "RPBE": 398.0}], "agreement": {"margin": 25.0, "all methods but RPBE": {"on_each_member's_sign": {"agree": 3, "disagree": 0}, "on_each_pair's_order": {"agree": 0, "disagree": 0, "too_close_to_tell": 3}}, "all methods": {"on_each_member's_sign": {"agree": 3, "disagree": 0}, "on_each_pair's_order": {"agree": 0, "disagree": 0, "too_close_to_tell": 3}}, "r²SCAN+rVV10 against rev-vdW-DF2": {"on_each_member's_sign": {"agree": 3, "disagree": 0}, "on_each_pair's_order": {"agree": 1, "disagree": 0, "too_close_to_tell": 2}, "mean_difference": 33.3, "mean_absolute_difference_as_percent_of_the_mean_size": 8.0, "mean_absolute_difference_in_changes_between_members_as_percent_of_their_mean_size": 50.0}, "optB88-vdW against rev-vdW-DF2": {"on_each_member's_sign": {"agree": 3, "disagree": 0}, "on_each_pair's_order": {"agree": 1, "disagree": 0, "too_close_to_tell": 2}, "mean_difference": 16.7, "mean_absolute_difference_as_percent_of_the_mean_size": 4.0, "mean_absolute_difference_in_changes_between_members_as_percent_of_their_mean_size": 100.0}}}, {"quantity": "the width of the film's window of self-limited growth up to 400 °C, in K (25 for each temperature in it)", "methods_and_checks": ["Our own mean-field simulations of thermal ALD on one face of the film, every 25 °C from 50 to 650 °C, with rate constants from plane-wave DFT: rev-vdW-DF2's structures and vibrations, and each functional's single points. Doses are 10 Pa of the precursor for 2 s and 100 Pa of each co-reactant for 10 s. optB88-vdW is close kin to rev-vdW-DF2, and RPBE has no dispersion, which can give a molecule a false barrier to landing. The model has only the film's own surface and buries free carbon only where a quantity says so, so it can miss the decomposition that ends a real window. It assumes that by-products never return, so that an uphill cycle can run, that a dose of Si or B limits itself, and that just one layer of a compound film can react in a cycle, and mixes freely. It also assumes that H and a co-reactant's own species don't crowd the precursor's, though in DFT's layers they do. Many windows rest on that, so a note gives rev-vdW-DF2's value with shared crowding where it differs. Each cycle has its own list of steps, whose choice can change a carbon-bearing precursor's growth hundreds of times, and decide whether there is any. A full layer can jam, since a step's products need their whole size in it, which can give a false lack of growth. Growth can be very sensitive to those sizes: making one residue 7% smaller cut one cycle's a hundredfold, and giving fragments that differ only in H their own sizes, in place of one, moved some onsets by over 200 K, in several functionals alike. Growth counts as the film's where it's near its composition, the precursor doesn't go on depositing with its residues, and no one foreign solid stays favoured, with over one atom a nm² of its foreign elements on the face, through all the doses (in unlimited growth, the precursor's) of the last cycle, or of most of the last ones where they swing. One usually is after some dose, so a real film may be impure. Growth doesn't count as self-limited where a longer dose of the precursor, or of a co-reactant with Al or Zn, was found to raise the deposit steeply, to several layers. All four functionals put every checked deposition from a halide, a carbonyl or RuO4 too far uphill, by about half of its enthalpy's mean size, so a lack of growth, or etching, may be false even where they agree. This model missed our pass mark against published processes (70% of each outcome right, and temperatures within 50 K, better than guessing their median and 75% in order). So did an earlier version, whose cases guided its changes. It ran at its own doses, on flat faces, and is fitted to no case, but wasn't built blind to any. Growth counted, self-limited or not, at any temperature that the paper tried, unless one foreign solid stayed favoured. The figures are rev-vdW-DF2's. Its new cases are too few for a pass. Of 6 processes that grew the metal, it grew it in 3, but all of those are just old cases with one more dose. In 6 that grew an oxide or a nitride, it grew no metal, but nothing else either. For 7 precursors, its temperatures of decomposition were a mean 219 K from the published ones (42% of the absolute temperature; +162 K with its sign), or 120 K (23%; +40 K) if their carbon can become graphite, against 85 K for guessing their median. Many of the published ones are only upper bounds, and one is disputed. On the old cases, which are no test of the changes, it grew the metal in 19 of the 24 that did (RPBE in 4, and rev-vdW-DF2 in 2 if every adsorbate crowds every other), and wrongly in 3 of the 11 that didn't. It was off by 78 K (16%; +58 K) in 18 lowest reported temperatures of growth, against 47 K for guessing, and by 267 K (50%; +255 K) in 8 of decomposition, or 126 K (24%; +37 K) with graphite, against 86 K. Temperatures outside 50 to 650 °C count as those ends, and without graphite 9 of the 15 precursors didn't decompose below 650 °C. Most of the processes that grew the metal burn the ligands of Ru, Rh or Ir, and none confirms the model's growth from a chloride, or of a silicide or an aluminide. The model also missed our pass mark on published processes for Co, Cu, Ni, Pt, W and four nitrides, with no silicide or aluminide among them. They were listed beforehand, but the model was then changed after runs on closely related cycles, and a few weren't calculated. In rev-vdW-DF2 it grew the metal in 13 of 15 that did (7 if every adsorbate crowds every other, and 4 in RPBE), though two of those were only a Cu precursor's own decomposition. The count stayed at 13 until more of nitrogen's steps were added, which made it 14, but that came after these results had been seen, so the gain is no test. It grew the metal in just 2 of 12 more that had been set aside as poorer tests. It grew a conducting nitride in 2 of 10 that did, and only from 450 °C. Of 28 that gave an oxide, another nitride or nothing, it wrongly grew the conductor in 11 (4 with that crowding), and nothing in 14. With O₂ or O₃ as the only co-reactant, all 12 processes of Co, Cu, Ni and W really gave oxides, but it gave the metal in 7. It was off by a mean 122 K (23% of the absolute temperature; +89 K with its sign) in 11 lowest reported temperatures of growth, most of all on the nitrides, against 79 K for guessing their median. In 11 temperatures of decomposition, many only bounds and none on Cu or Ni, it was off by 264 K (51%; +264 K), or 135 K (26%; +84 K) with graphite, against 66 K. Those figures count as 650 °C the 2 that didn't grow below that, and the 7 that didn't decompose (1 with graphite)."], "members": [{"member": "Ru(0001)", "note": "With shared crowding, 125 K. The precursor's own deposition leaves 0 K of rev-vdW-DF2's window if its carbon can also become graphite with no barrier. At 300 °C rev-vdW-DF2 favours solid C after Ru(Me-amd)2(CO)2, by 1.02 eV an atom; and RuO2 after O2, by 0.68 eV an atom. The model keeps such atoms on top, for another dose to remove, so a real film may be less pure, or that solid. As the precursor lands, a ligand already lets go of much of its hold on the metal, so its binding includes that, and its first barriers aren't those of the whole molecule. Whether a search finds such a form is partly chance, and can make similar precursors' binding differ by over 2 eV. The precursor's carbon has no sink in the model's main runs, so any that stays shuts the face, and limits the growth by assumption. A lack of deposition by the precursor alone, or a window's upper end, is therefore no sign that it's stable. In the other limit, if its carbon can also become graphite with no barrier, which may be too easy, the precursor alone first goes on depositing at 175 °C in rev-vdW-DF2. Only bare C atoms and chains become graphite, so any other fragments can jam the face, and delay that by over 100 K. RuO2 leaves as fast as its vapour pressure in the model allows at 500 °C in RPBE. That rate is an upper bound, and the pressure can be several powers of ten off, so any etching, onset or end of growth there is unsure. At 225 °C in r²SCAN+rVV10 the cycles don't settle, but swing, and their mean is given. Such swings need the model's uniform layer, and may not be real. Up to 400 °C the film is etched as RuO4 in only some functionals (350 to 400 °C in RPBE), so that may be their error.", "rev-vdW-DF2": 250.0, "r²SCAN+rVV10": 200.0, "optB88-vdW": 250.0, "RPBE": 0.0}, {"member": "Ru(10-11)", "note": "With shared crowding, 175 K. The precursor's own deposition leaves 0 K of rev-vdW-DF2's window if its carbon can also become graphite with no barrier. At 275 °C rev-vdW-DF2 favours solid C after Ru(Me-amd)2(CO)2, by 0.75 eV an atom; and RuO2 after O2, by 0.70 eV an atom. The model keeps such atoms on top, for another dose to remove, so a real film may be less pure, or that solid. As the precursor lands, a ligand already lets go of much of its hold on the metal, so its binding includes that, and its first barriers aren't those of the whole molecule. Whether a search finds such a form is partly chance, and can make similar precursors' binding differ by over 2 eV. The precursor's carbon has no sink in the model's main runs, so any that stays shuts the face, and limits the growth by assumption. A lack of deposition by the precursor alone, or a window's upper end, is therefore no sign that it's stable. In the other limit, if its carbon can also become graphite with no barrier, which may be too easy, the precursor alone first goes on depositing at 125 °C in rev-vdW-DF2. Only bare C atoms and chains become graphite, so any other fragments can jam the face, and delay that by over 100 K. RuO3 leaves as fast as its vapour pressure in the model allows at 625 to 650 °C in r²SCAN+rVV10. That rate is an upper bound, and the pressure can be several powers of ten off, so any etching, onset or end of growth there is unsure. Up to 400 °C the film is etched as RuO4 in only some functionals (350 to 400 °C in RPBE), so that may be their error. Near or below the simulated amounts of O*, DFT's layers rebuild the face or react, so their saturation is unsure, and a real face may go on reacting.", "rev-vdW-DF2": 275.0, "r²SCAN+rVV10": 275.0, "optB88-vdW": 325.0, "RPBE": 0.0}, {"member": "Ru(10-15)", "note": "With shared crowding, 0 K. The precursor's own deposition leaves 50 K of rev-vdW-DF2's window if its carbon can also become graphite with no barrier. At 250 °C rev-vdW-DF2 favours solid C after Ru(Me-amd)2(CO)2, by 0.62 eV an atom; and RuO2 after O2, by 0.72 eV an atom. The model keeps such atoms on top, for another dose to remove, so a real film may be less pure, or that solid. In the model all sites are alike, and each fragment and top has the best place that was found, so on this face every site can act as the step's edge, and the terraces have no paths of their own. As the precursor lands, a ligand already lets go of much of its hold on the metal, so its binding includes that, and its first barriers aren't those of the whole molecule. Whether a search finds such a form is partly chance, and can make similar precursors' binding differ by over 2 eV. The precursor's carbon has no sink in the model's main runs, so any that stays shuts the face, and limits the growth by assumption. A lack of deposition by the precursor alone, or a window's upper end, is therefore no sign that it's stable. In the other limit, if its carbon can also become graphite with no barrier, which may be too easy, the precursor alone first goes on depositing at 125 °C in rev-vdW-DF2. Only bare C atoms and chains become graphite, so any other fragments can jam the face, and delay that by over 100 K. RuO2 or RuO3 leaves as fast as its vapour pressure in the model allows at 550 to 650 °C in rev-vdW-DF2; 600 to 650 °C in r²SCAN+rVV10; 525 to 650 °C in optB88-vdW; 400 to 575 °C in RPBE. That rate is an upper bound, and the pressure can be several powers of ten off, so any etching, onset or end of growth there is unsure. Growth counts as self-limited at 125 and 250 to 500 °C in optB88-vdW, though it's unlimited at a lower temperature. Only thresholds tell the two apart, so it may still rise in step with the dose. Growth counts as self-limited at 200 to 275 °C in rev-vdW-DF2, but may not be saturated, since at up to 100 K less the deposit rises steeply with a longer dose. Up to 400 °C the film is etched as RuO4 in only some functionals (300 to 400 °C in RPBE), so that may be their error.", "rev-vdW-DF2": 275.0, "r²SCAN+rVV10": 275.0, "optB88-vdW": 250.0, "RPBE": 0.0}], "agreement": {"margin": 25.0, "all methods but RPBE": {"on_each_member's_sign": {"agree": 3, "disagree": 0}, "on_each_pair's_order": {"agree": 0, "disagree": 0, "too_close_to_tell": 3}}, "all methods": {"on_each_member's_sign": {"agree": 0, "disagree": 0, "too_close_to_tell": 3}, "on_each_pair's_order": {"agree": 0, "disagree": 0, "too_close_to_tell": 3}}, "r²SCAN+rVV10 against rev-vdW-DF2": {"on_each_member's_sign": {"agree": 3, "disagree": 0}, "on_each_pair's_order": {"agree": 0, "disagree": 0, "too_close_to_tell": 3}, "mean_difference": -16.7, "mean_absolute_difference_as_percent_of_the_mean_size": 6.2, "mean_absolute_difference_in_changes_between_members_as_percent_of_their_mean_size": null}, "optB88-vdW against rev-vdW-DF2": {"on_each_member's_sign": {"agree": 3, "disagree": 0}, "on_each_pair's_order": {"agree": 0, "disagree": 0, "too_close_to_tell": 3}, "mean_difference": 8.33, "mean_absolute_difference_as_percent_of_the_mean_size": 9.4, "mean_absolute_difference_in_changes_between_members_as_percent_of_their_mean_size": null}, "RPBE against rev-vdW-DF2": {"on_each_member's_sign": {"agree": 0, "disagree": 0, "too_close_to_tell": 3}, "on_each_pair's_order": {"agree": 0, "disagree": 0, "too_close_to_tell": 3}, "mean_difference": -267.0, "mean_absolute_difference_as_percent_of_the_mean_size": 100.0, "mean_absolute_difference_in_changes_between_members_as_percent_of_their_mean_size": null}}}]}